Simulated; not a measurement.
{"formula": "Sr2Y3Sn4", "space_group": "P2_1/c", "property": "orbital make-up of the electronic states", "method": {"name": "r²SCAN, with Löwdin's projections of the states", "program": "our DFT code", "known_error": "In our tests on 61 crystals, our DFT code and VASP agreed within 0.05 eV on a centre and 1 point on a share nine times in ten, but another choice of orbitals often changes a share by 10 to 60% of itself, and typically moves a centre by 0.1 eV, or by 0.3 for an early metal's d and 0.7 for a metal's p."}, "notes": ["Our DFT code projects the states on free atoms' orbitals, made orthogonal by Löwdin's method, and our own script averages over energy, so counts and shares are approximate.", "A shell's centre is the mean energy of the middle 80% of its filled states, over all its element's atoms, and its marks are the means around their 10% and 90% points. Its count includes its share of the bonds, so a formally empty shell has one too.", "Energies are from the Fermi level, and states are counted down to −17 eV. A shell may have gaps between its marks, so its centre is a mean and needn't be a level. Weight in a distant band can pull a mark far out, and the centre too.", "Densities of states are of both spins, and are converged to about 5%, except beside narrow peaks and in dips. Those at the Fermi level are averaged over about 0.1 eV, so beside a steep edge they take in its tail.", "The rest of the states lies in shells that aren't named, such as most elements' outer s, or in no orbital, as between the atoms. Most metals' empty p shells aren't projected on, so their neighbours' counts and shares take in part of that weight.", "The empty d shell of Sr is projected on for the shares, and not for the counts.", "The d shells of Sr and Y are wide enough to take in part of the neighbours' states, so their weight in the filled states and at the Fermi level can be too high.", "These states are calculated without spin–orbit coupling, which would split Sn 5p."], "caution": "The crystal's structure or ground state is in some doubt; see the notes after the results.", "structure": {"cell": {"a": 8.405, "b": 8.548, "c": 8.118, "beta": 107.39}, "sites": [["Sr", "4e", 0.3087, 0.1781, 0.4334], ["Y", "2a", 0, 0, 0], ["Y", "4e", 0.2527, 0.6689, 0.2468], ["Sn", "4e", -0.0007, 0.1267, 0.6329], ["Sn", "4e", 0.4142, 0.5381, 0.6326]], "relaxed_in": "r²SCAN", "starting_structure": "a guess, made by putting other elements into another crystal's structure, and relaxing or resizing it with learned potentials"}, "values": {"filled_shells": {"Y 4d": {"electrons_per_atom": 2.0, "centre_eV": -2.06, "lower_mark_eV": -6.2, "upper_mark_eV": -0.6}, "Sn 5s": {"electrons_per_atom": 1.5, "centre_eV": -7.44, "lower_mark_eV": -8.6, "upper_mark_eV": -5.5}, "Sn 5p": {"electrons_per_atom": 3.4, "centre_eV": -2.04, "lower_mark_eV": -3.9, "upper_mark_eV": -0.9}}, "states_at_the_fermi_level_per_eV_per_atom": 0.24, "mean_states_per_eV_per_atom_in_ranges_from_the_fermi_level": {"−1.5 to 0 eV": 0.55, "−0.3 to 0 eV": 0.13, "0 to 0.3 eV": 0.72, "0 to 1.5 eV": 0.68}, "shares_at_the_fermi_level_percent": {"Y 4d": 57, "Sn 5p": 21, "Sr 4d": 15, "Sn 5s": 1, "the rest": 6}, "states_at_the_fermi_level_per_eV_per_atom_of_its_element": {"Sr 4d": 0.16, "Y 4d": 0.41, "Sn 5s": 0.008, "Sn 5p": 0.12}}, "ground_state": {"method": "r²SCAN", "program": "our DFT code", "energy_above_hull_meV_per_atom": 0, "magnetic_order": "ferromagnetic", "kind_of_order_is_decided_in_this_method": false}, "notes_on_the_results": {"notes": ["Within 1.5 eV of the Fermi level the density of states, per eV and atom and averaged over about 0.1 eV, is highest (1.04) at the lower end of that range. Within 1.5 eV of the Fermi level it is lowest (0.12) at −0.15 eV.", "The remaining notes are on the crystal's structure and ground state.", "The magnetic order is undecided, since the lowest states are too close to rank with confidence. DFT often gives a metal weak moments that the real one lacks, so this one's may not be real."]}, "run_times": {"this_property": ["Our DFT code, r²SCAN single point with density of states, 2 runs (18 atoms, 100 k-points, 576-point k-mesh for the density of states, spin-polarised): 7.1 to 9.0 min each on 16 vCPUs (Intel Xeon).", "Of these, the runs added for the analysis of the shells (methods run: r²SCAN) used 2.4 vCPU-hours.", "Of these, the runs added for the analysis of the Fermi level (methods run: r²SCAN) used 1.9 vCPU-hours.", "A calculation may also rest on runs that weren't added for it."]}}